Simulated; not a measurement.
{"what": "One F atom of 25 eV hits Si(100)-(2×1), with one Cl on each dimer atom, along the normal, as an ion from a plasma would", "aimed_at": "a point 0.1 Å from the highest Si atom", "series": "Other records change one of the energy, the projectile, the angle, the aim and the surface.", "method": "Born–Oppenheimer dynamics on r²SCAN forces from plane-wave PAW DFT in VASP, at a cutoff of 400 eV, with the PAW files Si_GW, H_GW, Cl_h and F_GW_new, the Γ point, Gaussian smearing of 0.08 eV and no dipole correction. Our script moved the atoms by velocity Verlet, with a varying time step. The slab was relaxed in r²SCAN, to forces of 0.03 eV/Å, and starts at rest, with no thermal or zero-point motion. The F arrives as a neutral atom with 25 eV far from the surface, and stands for an ion that has been neutralised on its way in. It starts spin-polarised, and the total spin is free to change. The atoms at the slab's back are on weak springs, with friction and a mass of at least 16 daltons, so that they take up the shock as a deep solid would. Atoms over 6.1 Å to the side of the first contact have a weaker friction, which takes up what would have spread sideways, unless the projectile has touched them or they're off their sites. Spin-polarised states are tried as atoms come loose. They're also tried every 70 steps while a bond is broken. From 191 fs on, up to 32 more trials come every four steps while a recoil of B, C, N, O, S, Se, Mo or W that has been torn from its bonds has no moment, or has come back with a high spin (when a lower one is tried), and up to 20 of them every ten steps while a bond is broken and there's no spin. A torn recoil counts as loose. If a trial's state is lower, and the atom or group that gains the moment is loose, that gets the difference back as motion, having been pulled back by too high a state. Otherwise the difference is lost. Whatever comes clear of the slab is taken out of the cell, and its energy is corrected for the rest of its way by calculating it and the slab apart. The run ends 60 fs after the last atom had 1 eV or was on its way out, or at a limit of time or steps. It goes on for up to 510 fs after the hardest collision while a halogen, or a projectile heavier than He, is driven in and most of the energy is potential, since it may then rebound. If a bond has changed, an atom other than H is over 2 Å from its place, or the slab has gained or lost an atom, it's then relaxed with its back held, which is a sudden quench.", "surface": "The slab was cut from the bulk crystal, with 7 atomic layers and an H-capped back. The lowest 2 layers and their H are held. For this impact it was repeated sideways, to 2 times the area and thickened by 2.7 Å of its crystal. The cell is Si₁₄₄Cl₁₆H₃₂, over 236 Å², and 13.6 Å thick. Here only 64 atoms count as its back, and the rest are free.", "known_errors": "This is one trajectory, and no yield or mean. The first collision changes smoothly with the aim and the energy, but what leaves and what damage stays can change wholly with a shift of a few tenths of an Å, as a real surface's vibrations would bring. The surface is undamaged, where one under a plasma is soon disordered. The electrons stay in their ground state, so an ion's neutralisation energy and any heating of the electrons are left out. Along the part of its path that lies no more than 1 Å outside the slab, Lindhard and Scharff's formula puts the projectile's loss to them at 1.5 eV (6% of its energy), which is only a rough guide for so slow an atom. The usual cells' sizes and frictions were tested with the learned potential NEP89 and a ZBL repulsion, on 780 impacts of Ar at 25 to 75 eV on 13 surfaces, against cells of about 800 to 1,500 atoms, which for the amorphous ones were wider but no deeper. The projectile's fate was the same in 97%, and the energy that it kept differed by a mean 0.4% of the impact's. Where either cell lost an atom off its top, both lost as many in about 70%. The counts of broken bonds differed by 28% of their mean. This sort of impact hasn't been checked against measurements.", "depths": "Depths count down from the host's top, which is the highest atom of its own elements in the slab at rest, outside any loose molecule, and are negative above that. Bonds are judged by distance.", "first_atoms_near_the_line_of_flight_in_r²SCAN": [{"atom": "Cl", "depth_Å": -1.93, "off_the_line_by_Å": 0.75, "bonded_to": "1 Si", "its_shortest_bond_Å": 2.06, "Bader_charge_e": -0.73}, {"atom": "Si", "depth_Å": 0.0, "off_the_line_by_Å": 0.1, "bonded_to": "3 Si and 1 Cl", "its_shortest_bond_Å": 2.06, "Bader_charge_e": 0.68}, {"atom": "Si", "depth_Å": 1.21, "off_the_line_by_Å": 1.95, "bonded_to": "4 Si", "its_shortest_bond_Å": 2.35}, {"atom": "Si", "depth_Å": 4.02, "off_the_line_by_Å": 1.18, "bonded_to": "4 Si", "its_shortest_bond_Å": 2.33}], "outcome_in_r²SCAN": "The F stays, and once relaxed lies 1.4 Å above the host's top, bonded to 1 Si (1.61 Å). Knocked off the top: Cl. Once relaxed, atoms of the slab that have moved by over 1 Å: 2 Cl (the deepest began 1.9 Å above the host's top). The furthest move is 3.81 Å. Bonds between its remaining atoms that are broken: 1 Si–Si and 1 Si–Cl. New ones: 2 Si–Cl (2.20 to 2.28 Å).", "the_trajectory_in_r²SCAN": {"fs": 387, "steps": 208, "the_projectile's_greatest_depth_Å": 0.59, "its_closest_approaches_Å": {"Cl": 1.18, "Si": 1.39}, "what_came_clear": [{"what": "Cl", "through": "the top", "clear_after_fs": 162, "from_depths_Å": [-1.9], "kinetic_energy_far_away_eV": 4.35, "degrees_from_the_normal": 49, "cost_of_the_rest_of_its_way_when_taken_out_eV": 0.4}], "greatest_kinetic_energy_of_one_of_the_slab's_atoms_eV": {"Si": {"in_the_trajectory": 2.72, "from_a_head-on_collision_of_two_free_atoms": 24.07}, "Cl": {"in_the_trajectory": 10.18, "from_a_head-on_collision_of_two_free_atoms": 22.72}}, "where_the_energy_is_at_the_end_eV": {"the_motion_of_all_that_left": 4.35, "the_motion_of_all_that_stayed": 5.86, "potential_energy": 9.58, "taken_up_by_friction": 5.43, "lost_in_changes_of_electronic_state": 0.0, "lost_by_the_total's_error": -0.21}, "some_steps": {"columns": ["fs", "the projectile's depth, Å", "its kinetic energy, eV", "its nearest atom, Å", "the slab's kinetic energy, eV", "the potential energy, eV"], "rows": [[0.6, -5.05, 25.37, "Cl 3.21", 0.0, -0.37], [4.5, -4.42, 25.45, "Cl 2.60", 0.0, -0.43], [8.4, -3.79, 25.36, "Cl 2.00", 0.0, -0.33], [12.4, -3.16, 22.68, "Cl 1.45", 0.05, 2.29], [16.3, -2.64, 12.92, "Cl 1.18", 2.68, 9.5], [17.1, -2.57, 12.16, "Cl 1.20", 4.2, 8.72], [22.5, -2.17, 14.54, "Cl 1.80", 9.8, 0.68], [27.7, -1.84, 14.17, "Cl 1.94", 10.44, 0.43], [59.8, -0.53, 4.29, "Si 2.01", 15.22, 5.53], [138.5, 0.38, 0.94, "Si 1.80", 10.08, 13.59], [276.7, -0.54, 0.87, "Si 1.73", 7.15, 9.61], [363.2, -1.83, 0.16, "Si 1.75", 6.84, 8.93]]}}, "the_hardest_collision": {"about": "The step with the greatest force on the projectile, before anything had left. Its potential energy counts from the slab at rest and the projectile far away, and is a single point in each method on r²SCAN's structures. ", "fs": 16.3, "depth_Å": -2.64, "nearest_atom": "Cl", "distance_Å": 1.18, "r²SCAN_force_eV_per_Å": 48.7, "the_projectile's_kinetic_energy_eV": 12.92, "potential_energy_eV": {"r²SCAN": 9.5, "r²SCAN+rVV10": 9.41, "PBEsol": 8.55, "RPBE": 9.72}, "the_methods'_spread": "1.17 eV, which is 5% of the impact's energy"}, "afterwards": {"about": "The slab was relaxed in r²SCAN to forces of 0.07 eV/Å, which can leave a few tenths of an eV of strain. The lasting energy is that of this slab, and of each atom or group that was taken out, relaxed and at rest, over the untouched slab's and the free projectile's. The other methods' are single points on r²SCAN's structures. One k-point couples the damage to its periodic images, so each method's value includes +0.14 eV, by which a shifted 2×2 mesh changes r²SCAN's on the same structures.", "lasting_energy_eV (negative is downhill)": {"r²SCAN": 1.22, "r²SCAN+rVV10": 1.21, "PBEsol": 0.68, "RPBE": 1.28}, "methods_on_its_sign": "they agree", "starting_places_with_no_like_atom_within_1_Å": "3 Cl", "the_projectile's_place": "2.08 -2.21 1.39", "the_furthest_moves_of_over_1_Å": ["Cl from -0.59 0.46 1.93 to -3.67 2.15 0.46", "Cl from -3.33 3.20 1.94 to -3.21 4.64 2.40"]}, "starting_structure": {"about": "36 atoms at and beneath the first contact, relaxed in r²SCAN. All places are in Cartesian Å, with x and y from the aim, and z from the host's top. The line of flight crosses x = y = 0 at z = 0.00.", "cell": [[10.872, 10.872, 0.0], [-10.872, 10.872, 0.0], [0.0, 0.0, 27.6]], "r²SCAN_gap_on_these_k-points_eV": 1.22, "atoms": ["Cl 2.11 -2.23 1.94", "Cl -3.33 3.20 1.94", "Cl 4.82 0.48 1.94", "Cl -0.61 -4.95 1.94", "Cl -0.59 0.46 1.93", "Cl 2.13 3.18 1.93", "Cl -3.31 -2.25 1.93", "Si 1.62 -1.74 0.00", "Si 4.33 0.97 0.00", "Si -1.10 -4.46 0.00", "Si -3.82 3.69 0.00", "Si -0.09 -0.03 0.00", "Si 2.62 2.68 0.00", "Si -2.81 -2.75 0.00", "Si 3.41 -0.82 -1.21", "Si 0.69 -3.54 -1.21", "Si -2.02 4.61 -1.21", "Si -4.74 1.90 -1.21", "Si 0.83 1.76 -1.21", "Si -1.89 -0.96 -1.21", "Si 3.55 4.48 -1.21", "Si -4.61 -3.67 -1.21", "Si -0.60 3.19 -2.45", "Si -3.32 0.47 -2.45", "Si 4.84 -2.25 -2.45", "Si 2.12 -4.96 -2.45", "Si 2.12 0.47 -2.69", "Si -0.59 -2.25 -2.69", "Si -1.96 1.83 -3.84", "Si 0.76 4.54 -3.84", "Si -4.67 -0.89 -3.84", "Si 0.77 -0.89 -4.02", "Si 3.48 1.82 -4.02", "Si -1.95 -3.61 -4.02", "Si -0.62 0.49 -5.29", "Si 2.15 -2.28 -5.29"]}, "run_times": ["r²SCAN relaxation in VASP (192 atoms): 1,309 s on 32 vCPUs (AMD EPYC).", "single points of a free atom or molecule in VASP, in several spin states (r²SCAN), 2 runs (1 atoms): 28 to 80 s each on 16 vCPUs (AMD EPYC).", "a leg of a r²SCAN trajectory in VASP, 14 runs (193 atoms): 3,410 to 8,575 s each on 32 vCPUs (AMD EPYC, Intel Xeon).", "r²SCAN relaxation in VASP, after an impact (192 atoms): 3,339 s on 32 vCPUs (AMD EPYC).", "single points in VASP (r²SCAN, r²SCAN+rVV10, PBEsol, RPBE), 3 runs (192 to 193 atoms): 573 to 1,193 s each on 32 vCPUs (AMD EPYC).", "single points of a free atom or molecule in VASP, in several spin states (r²SCAN, r²SCAN+rVV10, PBEsol, RPBE), 2 runs (1 atoms): 68 to 267 s each on 16 vCPUs (AMD EPYC).", "single point in VASP (r²SCAN), 2 runs (192 atoms): 767 to 911 s each on 32 vCPUs (AMD EPYC, Intel Xeon).", "r²SCAN single point in VASP, with Bader's charges by critic2 (192 atoms): 836 s on 32 vCPUs (Intel Xeon).", "single points in VASP, with no result as it ran out of memory: 777 s on 32 vCPUs (Intel Xeon).", "single points in VASP (r²SCAN, HSE06) (193 atoms): 1,190 s on 60 vCPUs (AMD EPYC).", "single points in VASP (r²SCAN, HSE06) (192 atoms): 1,862 s on 32 vCPUs (AMD EPYC).", "single points of a free atom or molecule in VASP, in several spin states (r²SCAN, HSE06) (1 atoms): 65 s on 16 vCPUs (AMD EPYC)."]}